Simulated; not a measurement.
{"reaction": "SiCl3CH3 + HCl → SiCl4 + CH4", "what": "Protolysis in the gas: the Cl of HCl takes the place of CH3 on Si, and that leaves with its H.", "about": "One reaction of two uncharged molecules in the gas. The first is a precursor for atomic layer or chemical vapour deposition, a fragment of one or the product of its earlier exchanges, and the other a co-reactant, etchant, by-product or radical that it may meet. Such reactions run where doses overlap, and are only analogues of those on a surface. The reaction was listed by rule, so the same pair may react faster in another way, and its molecules may never have been made. Each is taken as a monomer, though some, such as BH3 and many of Al's, dimerise. Formulas show which atoms are joined, and no multiple bonds.", "method": {"program": "PySCF 2.15.1, in Gaussian basis sets with density fitting. Elements beyond Kr have scalar-relativistic core potentials, and lighter ones no relativity.", "search": "The learned potential OrbMol-v2 searched each molecule's shapes, conformers and spins. It sought the path from random guesses with the bonds half made, and by drawing the free molecules together, and followed each saddle down on both sides. Isomers of one complex are taken to interconvert freely.", "structures": "The lowest few forms of each molecule and the lowest path's saddles were relaxed in ωB97X-D3(BJ), in def2-TZVP with def2-SVP on C and H. So were that path's intermediates, and the reactants' complex and the deepest one where the potential binds them by over 34 kJ/mol, in one whole spin. That functional also gave the harmonic vibrations (by finite differences), the dipoles, the Mayer bond orders and the Hirshfeld charges, whose free atoms are spherical, spin-restricted Hartree–Fock ones.", "energies": "Single points on those structures in def2-TZVPD, with no counterpoise correction. ωB97M-V is the main method, and each molecule has the spin that is lowest in it. Open shells are unrestricted, and so is a singlet saddle, pair's complex or molecule with a partly filled d shell, where ωB97X-D3(BJ) finds that lower. Those states were tested for stability only in that functional, from which the others start. The d⁰ molecules of Cr, Ru and Os were tested too, unless a doubt says otherwise, but are taken as open shells only where all four functionals prefer that by 8 kJ/mol or more, since exact exchange favours it. Other singlet molecules are restricted and untested. r²SCAN has no exact exchange, and usually puts barriers too low. Spin–orbit coupling is left out, but for the levels of free O, OH and halogen atoms, which are from separate first-order PBE0 runs in our DFT code.", "CCSD(T)": "On restricted Hartree–Fock orbitals with a frozen core, in def2-TZVPP, plus MP2's change on going to def2-QZVPP. It isn't extrapolated to a complete basis. Transition metals' outer s and p shells, and the d shells of Ga to Br and In to I, are correlated in these valence bases with no counterpoise correction, which overbinds their saddles and complexes (by up to 26 kJ/mol, or 39%, in a few tests in MP2).", "thermal_terms": "Ideal gases at 1 bar, of rigid rotors with unscaled harmonic vibrations, each in one conformer. The entropy of modes under about 100 cm⁻¹ is damped by Grimme's formula. All the methods share these terms.", "rates": "Transition-state theory from the free reactants over each saddle, with Eckart's tunnelling. That is in series with their meeting, as hard spheres 5 Å across, and with the products' parting, by detailed balance with such a meeting (or for a single product, with its falling apart at kT/h). They're forward rates, in the limit of high pressure, with any complex in a steady state. An error of 10 kJ/mol changes one eightfold at 300 °C. The shared entropies' error can be tenfold too, and isn't in the spread."}, "known_errors": ["Against measurements on small molecules, ωB97M-V missed three of our five marks. Its reaction enthalpies are off by 7 kJ/mol on average (8%) in 27 cases with no transition metal, which passed, and by 20 (24%) in 14 with one, which missed. Its 16 rates of abstraction are off threefold on average, which passed. Its 12 other rates are off twentyfold, and their changes between like cases by 106%, which missed. The worst are its only two of transition metals: Ti(NMe2)4 with NH3 is ten million times too slow, for no known reason, and Fe(CO)4 with H2, which changes spin, 20,000 times too fast. Its 20 activation energies are off by 7 kJ/mol (42%), which missed. In that order CCSD(T), which lacks that Ti case, is off by 6%, 16%, elevenfold, eightfold and 21%. Four more cases have no calculated rate. Nearly all the rates are of silanes and germanes, and none is of Mo, W, Ru, Rh or Ir, nor of an exchange between centres, a silylation, an addition to an oxo or a transfer of O.", "In 47 random cases with a rate, most of them small, a separate search from other random starts gave one over ten times higher in 1 (2%), by 300,000 times, and over ten times lower in 2.", "DFT refines only the potential's lowest saddle for a stage, unless that fails. "], "molecules": {"SiCl3CH3": {"spin": "singlet", "reacting_bonds": ["Si–C 1.84 Å, order 1.18"], "charges_e": ["Si +0.36"], "dipole_D": 2.03, "symmetry_number": 3}, "HCl": {"spin": "singlet", "reacting_bonds": ["H–Cl 1.28 Å, order 0.99"], "dipole_D": 1.26, "symmetry_number": 1}, "SiCl4": {"spin": "singlet", "reacting_bonds": ["Si–Cl 2.02 Å, order 1.25"], "charges_e": ["Si +0.34"], "dipole_D": 0.01, "symmetry_number": 12}, "CH4": {"spin": "singlet", "reacting_bonds": ["H–C 1.10 Å, order 1.00"], "dipole_D": 0.0, "symmetry_number": 12}}, "reaction_enthalpy_at_298_K_kJ_mol": {"ωB97M-V": -69.5, "PW6B95-D3(BJ)": -73.8, "PBE0-D3(BJ)": -68.4, "r²SCAN-D4": -73.2, "CCSD(T)": -69.0, "range": "5.4 kJ/mol, 8% of their mean size", "signs": "agree"}, "of_which_zero_point_kJ_mol": 6.9, "reaction_entropy_at_298_K_J_mol_K": -18.0, "ωB97M-V_reaction_free_energy_at_1_bar_kJ_mol": {"100 °C": -62.8, "200 °C": -60.7, "300 °C": -58.4, "400 °C": -55.9}, "paths": [{"whole_spin": "singlet", "tries": 192, "path": "The lowest found. A lower one may exist.", "stages": [{"saddle_between": "the reactants' complex and the products' complex, by descents in DFT", "imaginary_mode_cm-1": "689i", "enthalpy_over_the_free_reactants_at_298_K_kJ_mol": {"ωB97M-V": 212.6, "PW6B95-D3(BJ)": 204.6, "PBE0-D3(BJ)": 194.8, "r²SCAN-D4": 193.2, "CCSD(T)": 224.1, "range": "30.9 kJ/mol, 15% of their mean size", "signs": "agree"}, "of_which_zero_point_kJ_mol": 1.8, "entropy_at_298_K_J_mol_K": -147.7, "parting": ["Si–C 2.09 Å, order 0.69", "H–Cl 1.69 Å, order 0.34"], "forming": ["Si–Cl 2.45 Å, order 0.63", "H–C 1.26 Å, order 0.46"], "other_bonds_between_the_two": ["Si–H 1.81 Å, order 0.17"], "charge_on_the_first_reactants_atoms_e": 0.15, "structure_Å": "C 0.00 0.00 0.00; H -0.75 -0.72 0.35; H 0.53 -0.46 -0.86; H -0.44 0.94 -0.35; Si 0.55 0.70 1.89; Cl -1.45 1.20 2.22; Cl 1.32 2.57 1.98; Cl 0.74 -0.68 3.36; Cl 2.74 -0.04 1.08; H 1.20 -0.05 0.38"}]}], "rates": {"°C": [100, 200, 300, 400], "log10_rate_constant_cm3_per_molecule_and_s": {"ωB97M-V": [-43.8, -37.4, -33.2, -30.2], "PW6B95-D3(BJ)": [-42.7, -36.5, -32.5, -29.6], "PBE0-D3(BJ)": [-41.3, -35.4, -31.6, -28.8], "r²SCAN-D4": [-41.1, -35.2, -31.4, -28.7], "CCSD(T)": [-45.4, -38.7, -34.2, -31.1], "range": [4.3, 3.5, 2.8, 2.4]}, "ωB97M-V_log10_chance_per_collision": [-34.4, -28.1, -23.9, -21.0], "ωB97M-V_limited_at_300_°C_by": "a saddle", "ωB97M-V_tunnelling_factor_at_the_highest_saddle": [1.4, 1.2, 1.1, 1.1]}, "run_times": ["search over shapes, conformers and spins, with the learned potential OrbMol-v2, 4 runs (2 to 8 atoms): 9 to 11 s each on 4 vCPUs (AMD EPYC, Intel Xeon).", "ωB97X-D3(BJ) relaxations and vibrations, and single points in four functionals, in PySCF, 2 runs (5 to 8 atoms): 105 to 155 s each on 8 vCPUs (AMD EPYC).", "ωB97X-D3(BJ) relaxations and vibrations, and single points in four functionals, in PySCF, 2 runs (2 to 5 atoms): 8 to 15 s each on 4 vCPUs (AMD EPYC).", "search for a reaction's path, with the learned potential OrbMol-v2, 2 runs (10 atoms): 136 to 306 s each on 16 vCPUs (AMD EPYC, Intel Xeon).", "ωB97X-D3(BJ) saddle search and vibrations, and single points in four functionals, in PySCF (10 atoms): 826 s on 8 vCPUs (AMD EPYC).", "CCSD(T) in a triple-zeta basis, and MP2 in that and a quadruple-zeta one, in PySCF (10 atoms): 2,452 s on 16 vCPUs (AMD EPYC).", "CCSD(T) in a triple-zeta basis, and MP2 in that and a quadruple-zeta one, in PySCF, 2 runs (5 to 8 atoms): 164 to 288 s each on 8 vCPUs (AMD EPYC).", "CCSD(T) in a triple-zeta basis, and MP2 in that and a quadruple-zeta one, in PySCF, 2 runs (2 to 5 atoms): 4 to 7 s each on 4 vCPUs (AMD EPYC)."]}